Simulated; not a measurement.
{"series": "Local modes of N_O–Si_Hf in monoclinic HfO₂, by charge", "what_changes": "the charge", "about": "These values are gathered from the members' own records, and the series may have further members that aren't given here. A pair of members is compared in the methods that have both. The methods disagree on it if two put it in opposite orders, each by more than any stated margin, and it's otherwise too close to tell if one is within that margin. Signs are counted likewise. A percentage is null where the mean size is within the margin. Agreement between methods doesn't show that they're right.", "quantities": [{"quantity": "the harmonic wavenumber of the highest local vibrational mode of the defect's light atoms and their neighbours, in cm⁻¹", "methods_and_checks": ["Plane-wave PAW DFT in VASP, by finite displacements, in cells of 64 to 224 sites. Each method relaxes the defect itself, on one fixed lattice. A mode counts as local only outside the host's phonon bands, so a defect with none may still vibrate faster than one whose mode lies in a gap between them. Another method's value is for the mode that is highest in r²SCAN, though it may not be that method's own highest. It's r²SCAN's value times their ratio, which may be from a smaller cell or fewer k-points. A small v is a vacancy. For modes of heavier atoms, r²SCAN passed a check against 45 measured lines in semiconductors, with none in an oxide. It found no mode for one. Its harmonic values of the rest were 2.0% off on average and 9% at worst, and its changes between defects in one host were 8% off, with the right sign in 269 of the 270 that were over 3%. HSE06 was about 2% off, and PBEsol and RPBE 3 to 4% too low."], "members": [{"member": "-1", "note": "In r²SCAN it lies 6% above the host's phonon bands. The light atom with the largest share is Si (27%), which is nearest to O at 1.66 Å and O at 1.68 Å.", "r²SCAN": 873.0, "HSE06": 882.0, "PBEsol": 842.0, "RPBE": 836.0}, {"member": "+3", "note": "In r²SCAN it lies 23% above the host's phonon bands. The light atom with the largest share is N (58%), which is nearest to O at 1.41 Å and O at 1.46 Å.", "r²SCAN": 1011.0, "HSE06": 1069.0, "PBEsol": 999.0, "RPBE": 985.0}], "agreement": {"margin": 10.0, "all methods": {"on_each_member's_sign": {"agree": 2, "disagree": 0}, "on_each_pair's_order": {"agree": 1, "disagree": 0}}, "HSE06 against r²SCAN": {"on_each_member's_sign": {"agree": 2, "disagree": 0}, "on_each_pair's_order": {"agree": 1, "disagree": 0}, "mean_difference": 33.5, "mean_absolute_difference_as_percent_of_the_mean_size": 3.6, "mean_absolute_difference_in_changes_between_members_as_percent_of_their_mean_size": 35.5}, "PBEsol against r²SCAN": {"on_each_member's_sign": {"agree": 2, "disagree": 0}, "on_each_pair's_order": {"agree": 1, "disagree": 0}, "mean_difference": -21.5, "mean_absolute_difference_as_percent_of_the_mean_size": 2.3, "mean_absolute_difference_in_changes_between_members_as_percent_of_their_mean_size": 13.8}, "RPBE against r²SCAN": {"on_each_member's_sign": {"agree": 2, "disagree": 0}, "on_each_pair's_order": {"agree": 1, "disagree": 0}, "mean_difference": -31.5, "mean_absolute_difference_as_percent_of_the_mean_size": 3.3, "mean_absolute_difference_in_changes_between_members_as_percent_of_their_mean_size": 8.0}}}]}